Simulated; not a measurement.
{"property": "nucleation of a metal on a surface: a small cluster, flat against heaped", "metal": "Sn", "atoms": 5, "substrate": "bare α-Al₂O₃(0001)", "series": ["Sn clusters on bare α-Al₂O₃(0001), by the number of atoms", "Clusters of 5 atoms on bare α-Al₂O₃(0001), by the metal", "Clusters of 5 Sn atoms, by the substrate"], "slab": "The slab was cut from the bulk crystal, with 4 Al–O₃–Al layers, of which the lowest is held. Its back is bare and relaxed. Its cell has 140 atoms.", "method": "Plane-wave PAW DFT, with a dipole correction, a 2×2 k-mesh and 0.03 eV of Gaussian smearing, from which the energies are extrapolated to none. r²SCAN+rVV10 (cutoff 570 eV) chose the structures. PBEsol (510 eV) and rev-vdW-DF2 (510 eV) relaxed those again wherever they give a value, with no wider search. All are on r²SCAN+rVV10's lattice. In the DFT code each final energy had a search for lower electronic states with collinear spins, which doesn't try every magnetic order. There is no spin–orbit, zero-point or thermal term, and no vibrations were calculated. The free atom is in each method's lowest state, which needn't be the real atom's.", "search": "The learned potentials PET-MAD-S v1.6.0 and PET-OMat-S v1.0.0 (with D3) and a third one relaxed 470 random, grown and altered starts, and any that split or came within 4.3 Å of its periodic image was dropped. r²SCAN+rVV10 at 450 eV on a 1×1 k-mesh shifted off Γ began to relax 22 of their low structures, and went on with 8, of which 4 had the full settings. A potential also chose some of the relaxations' steps, but every structure here ends on DFT's own forces (at most 0.06 eV/Å, or 0.08 in the other relaxed methods).", "definitions": "A cluster is heaped if an atom sits on top of others, or stands over 1.2 Å above one and clearly further from the slab, so an upright one counts. Any other is called flat, and can be tilted, puckered or even three-dimensional. Either may be a saddle. One under which a bond of the slab has parted counts apart, as reacted. Reactions, alloying and defects weren't searched for. But for their difference, the energies are of the lower of flat and heaped, and a positive binding is a gain.", "known_errors": "This method missed our own marks against measurements. In r²SCAN+rVV10, dimers' binding on metals had a median error of 47% (0.09 eV; always guessing the measured median gives 34%), too strong in 6 of 14, with the right sign in 10 of 11 changes over 0.1 eV. Lone atoms' binding, nearly all on metals, had a median error of 26% (0.53 eV; always guessing the measured median gives 15%), too strong in 21 of 26, with the right sign in 48 of 62 changes over 0.1 eV. Whether the flat cluster of six is the lower gave the observed wetting in 50 of 59 pairs, and wrongly said 'wets' in 9 and 'does not wet' in 0, while guessing that metals alone are wetted gets 50. No nitride, silica or passivated face was among these. A search of twice the effort from another seed, on 25 random pairs of this sort, ended over 0.1 eV lower for 8 of 129 structures and as much higher for 1 (by at most 1.2 eV, or 11% of that one's binding against free atoms). It found 6 forms that the first hadn't, and missed 3. With a denser mesh (and a metal one layer thicker) or a wider sheet, the binding per atom of 12 clusters of four against free atoms moved by at most 0.09 eV (2%). Heaped less flat moved by at most 0.11 eV (10% of its mean size), but for one case whose new search missed the lowest heap, by 2.0 eV.", "doubts": ["Some of these results are doubtful; see the notes after them."], "note": "Its flat form's atoms differ in height by 1.9 Å, so that form isn't a level layer.", "energies_eV": {"heaped less flat, for the whole cluster (positive if flat is lower)": {"r²SCAN+rVV10": 0.06, "PBEsol": 0.06, "rev-vdW-DF2": 0.09}, "binding per atom, against lone adatoms": {"r²SCAN+rVV10": 1.1, "PBEsol": 1.13, "rev-vdW-DF2": 0.97}, "binding of the last atom, against a lone adatom": {"r²SCAN+rVV10": 1.15, "PBEsol": 1.24, "rev-vdW-DF2": 1.05}, "binding per atom, against free atoms": {"r²SCAN+rVV10": 3.02, "PBEsol": 3.14, "rev-vdW-DF2": 2.96}, "binding against two clusters, of 3 and 2 atoms": {"r²SCAN+rVV10": 1.47, "PBEsol": 1.65, "rev-vdW-DF2": 1.29}}, "agreement_on_the_sign": {"heaped less flat, for the whole cluster (positive if flat is lower)": "all 3 methods agree", "binding per atom, against lone adatoms": "all 3 methods agree"}, "structures_in_r²SCAN+rVV10": {"surface_cell_ang": [[12.58, 0.0], [-6.29, 10.89]], "flat": {"shape": "three-dimensional", "raised_atoms": 0, "distances_between_neighbours_ang": [2.78, 2.95, 2.96, 3.02, 3.3, 3.35, 3.37], "each_atom's_nearest_in_the_slab_ang": ["O 2.56, Al 2.80", "O 2.41, O 2.53, Al 2.76", "O 2.18, O 2.26, O 2.44", "Al 2.91", "Al 2.95"], "heights_over_the_clean_slab's_highest_atom_but_H_ang": [2.25, 1.96, 1.6, 3.25, 3.47], "largest_move_of_a_slab_atom_but_H_ang": 0.68, "bader_charge_e": 0.52, "atoms'_Hirshfeld_moments_muB": [0.0, 0.0, 0.0, 0.0, 0.0], "moment_of_the_cell_muB": 0.0, "highest_filled_and_lowest_empty_level_on_the_mesh_from_the_vacuum_eV": [-4.89, -3.75], "binding_within_the_cluster_lifted_off_and_frozen_eV": 10.53, "binding_of_that_frozen_cluster_to_the_slab_eV": 4.56, "distance_to_its_periodic_image_ang": 7.6, "atoms_from_its_middle_ang": ["Sn -1.65 0.58 -0.26", "Sn 2.40 0.96 -0.55", "Sn -1.64 -2.73 -0.91", "Sn 0.68 -1.06 0.75", "Sn 0.20 2.25 0.96"], "nearest_slab_atoms_ang": ["O -0.23 -3.00 -2.55", "O -2.78 -3.47 -2.71", "O 1.66 2.01 -2.59", "O -1.94 -1.09 -2.69", "O 3.33 0.08 -2.73", "O -1.16 1.53 -2.58", "Al 4.61 1.14 -2.19", "Al -3.48 -0.38 -2.15", "Al 1.12 -1.88 -2.01", "Al 0.10 2.63 -1.96", "Al -1.70 -2.47 -3.97", "O 0.77 -0.39 -2.80", "O -3.76 1.21 -2.71"]}, "heaped": {"shape": "three-dimensional", "raised_atoms": 1, "distances_between_neighbours_ang": [2.76, 2.79, 2.87, 2.9, 3.16, 3.18, 3.33, 3.67], "each_atom's_nearest_in_the_slab_ang": ["Al 2.82", "Al 2.82", "O 2.22, O 2.23", "Al 5.43", "O 2.80, Al 2.83, O 3.01"], "heights_over_the_clean_slab's_highest_atom_but_H_ang": [3.01, 3.26, 1.7, 5.39, 2.39], "largest_move_of_a_slab_atom_but_H_ang": 0.77, "bader_charge_e": 0.12, "atoms'_Hirshfeld_moments_muB": [0.0, 0.0, 0.0, 0.0, 0.0], "moment_of_the_cell_muB": 0.0, "highest_filled_and_lowest_empty_level_on_the_mesh_from_the_vacuum_eV": [-5.03, -3.59], "binding_within_the_cluster_lifted_off_and_frozen_eV": 11.48, "binding_of_that_frozen_cluster_to_the_slab_eV": 3.55, "distance_to_its_periodic_image_ang": 8.2, "atoms_from_its_middle_ang": ["Sn 1.28 1.04 -0.14", "Sn -1.30 -1.04 0.11", "Sn -1.51 1.72 -1.45", "Sn 0.27 0.07 2.24", "Sn 1.25 -1.79 -0.77"], "nearest_slab_atoms_ang": ["O -0.93 2.78 -3.31", "O -1.79 0.38 -3.22", "O 0.03 -1.81 -3.29", "Al 2.04 1.80 -2.75", "Al -1.53 -1.31 -2.69", "Al 2.92 -2.78 -2.82", "O -3.67 2.34 -3.32", "O 2.66 -1.17 -3.35", "O 0.76 0.82 -3.39", "Al -2.48 3.47 -3.91", "Al -0.58 1.31 -4.55", "O 1.66 -3.83 -3.32", "Al -3.35 0.78 -4.15"]}}, "lone_adatom": {"binding_against_the_free_atom_eV": {"r²SCAN+rVV10": 1.92, "PBEsol": 2.01, "rev-vdW-DF2": 1.99}, "in_r²SCAN+rVV10": {"each_atom's_nearest_in_the_slab_ang": ["O 2.16"], "heights_over_the_clean_slab's_highest_atom_but_H_ang": [1.84], "largest_move_of_a_slab_atom_but_H_ang": 0.4, "bader_charge_e": 0.2, "atoms'_Hirshfeld_moments_muB": [0.0], "moment_of_the_cell_muB": 0.0, "highest_filled_and_lowest_empty_level_on_the_mesh_from_the_vacuum_eV": [-4.58, -3.13]}}, "free_atom's_unpaired_electrons": {"r²SCAN+rVV10": 2.0, "PBEsol": 2.0, "rev-vdW-DF2": 2.0, "HSE06+D3(BJ)": 2.0}, "clean_slab_in_r²SCAN+rVV10": {"band_edges_from_the_vacuum_on_a_3x3_mesh_through_Gamma_eV": [-6.64, -1.28]}, "other_runs": "Those of the lone adatom, the clean slab and the other references are in this pair's record of two atoms, and each smaller cluster's in its own.", "notes_on_the_results": {"doubts": ["The program questioned the state or energy of the free atom in PBEsol (fractionally_occupied_shell) and the free atom in rev-vdW-DF2 (fractionally_occupied_shell)."]}, "run_times": ["relaxations with a learned potential, and not DFT, 5 runs (145 atoms): 2 to 25 s each on one shared H100.", "search for a cluster's structures on the learned potential PET-MAD-S v1.6.0 (145 atoms): 1,200 s on 8 vCPUs (AMD EPYC).", "search for a cluster's structures on the learned potential PET-OMat-S v1.0.0 (145 atoms): 828 s on 8 vCPUs (AMD EPYC).", "r²SCAN+rVV10 points of a first look at a cluster, in the DFT code, 10 runs (145 atoms): 96 to 284 s each on 8 vCPUs (AMD EPYC, AMD EPYC 9755, Intel Xeon).", "r²SCAN+rVV10 points of a first look at a cluster (first steps chosen on PET-MAD-S v1.6.0, corrected to them), in the DFT code, 5 runs (145 atoms): 206 to 464 s each on 8 vCPUs (AMD EPYC 9755, Intel Xeon).", "r²SCAN+rVV10 points of a first look at a cluster (first steps chosen on PET-OMat-S v1.0.0, corrected to them), in the DFT code, 7 runs (145 atoms): 179 to 508 s each on 8 vCPUs (AMD EPYC 9755, Intel Xeon).", "r²SCAN+rVV10 points that relax a cluster, in the DFT code, 3 runs (145 atoms): 55 to 81 s each on 8 vCPUs (AMD EPYC 9755, Intel Xeon).", "r²SCAN+rVV10 points that relax a cluster (first steps chosen on PET-OMat-S v1.0.0, corrected to them), in the DFT code, 2 runs (145 atoms): 257 to 303 s each on 8 vCPUs (AMD EPYC 9755, Intel Xeon).", "r²SCAN+rVV10 points that relax a cluster (first steps chosen on PET-MAD-S v1.6.0, corrected to them), in the DFT code, 3 runs (145 atoms): 96 to 123 s each on 8 vCPUs (AMD EPYC, AMD EPYC 9755, Intel Xeon).", "r²SCAN+rVV10 points that relax a cluster, with the search for lower states, in the DFT code, 3 runs (145 atoms): 500 to 851 s each on 16 vCPUs (Intel Xeon, Intel Xeon 6975P-C).", "r²SCAN+rVV10 points that relax a cluster, with the search for lower states (first steps chosen on PET-OMat-S v1.0.0, corrected to them), in the DFT code (145 atoms): 223 s on 16 vCPUs (AMD EPYC).", "PBEsol points that relax a cluster, with the search for lower states, in the DFT code, 2 runs (145 atoms): 149 to 244 s each on 16 vCPUs (AMD EPYC, Intel Xeon).", "rev-vdW-DF2 points that relax a cluster, with the search for lower states, in the DFT code, 2 runs (145 atoms): 263 to 375 s each on 16 vCPUs (AMD EPYC, Intel Xeon 6975P-C).", "r²SCAN+rVV10 single points of a cluster lifted off its slab, with the search for lower states, in the DFT code, 2 runs (5 atoms): 193 to 217 s each on 8 vCPUs (Intel Xeon)."]}